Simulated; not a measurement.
{"material": "P6₃mc CdS(11-20) on P2/c GdTaO₄(11-1)", "family": "junctions of semiconductors and insulators", "design": {"substrate": "GdTaO4", "film": "CdS", "fit": 1}, "method": "One abrupt interface between two stoichiometric slabs in vacuum, at 0 K, with the film strained to the substrate. Indices are on the axes of each space group's standard setting. Each crystal was relaxed beforehand in r²SCAN+rVV10 in VASP. The learned potential PET-MAD ranked its faces and endings, and with D3 chose the arrangement, and but for magnetic metals and some other magnets set the film's thinning and inner displacements and each slab's far face, which DFT holds as they are. r²SCAN+rVV10 in our DFT code (PAW, 480 eV, dipole correction) relaxed up to 6 Å on each side of the interface, and the same atoms of each slab alone, for up to three pairs of endings. The values are those of the pair with the highest work of separation less the cost of its two cuts, which is the potential's less what the bare slabs gain in DFT. Band edges are those of the unstrained bulk crystals in HSE06, plus any spin–orbit shift from r²SCAN in VASP, lined up by the atoms' potentials in each slab's middle, and followed to the interface along any field there.", "check_against_measurements": {"summary": "The valence offsets were compared with published measurements on 103 pairs, whatever face was measured, and the conduction offsets on 40, many of them derived from measured gaps. They were 0.91 and 0.93 eV off (root mean square). Half of the valence offsets were within 0.38 eV, but 19 missed by over 1 eV, and the worst by 3.9 eV. Sorted afterwards, those with a face that is said to be made neutral by a partly filled plane, or with a warning of a field, did no better than predicting no change, and those with a gap of over 6 eV were about 1.2 eV off. The work and the dipole are unchecked. About a fifth of the library was added after this comparison: most of its magnets, ordered alloys and semimetals, every crystal of over 24 atoms, and those with Pr, Nd or a noble gas.", "properties": {"valence offset": {"bar": "missed, with a mean error in a change of 0.92 eV, against a bar of 0.35 and 1.76 for predicting no change", "least_change_taken_as_resolved": "0.95 eV"}, "conduction offset": {"bar": "missed, with a mean error in a change of 0.70 eV, against a bar of 0.35 and 1.42 for predicting no change", "least_change_taken_as_resolved": "0.95 eV"}}}, "known_limit": "Where our DFT code holds a lanthanide's 4f shell in the core, it uses pslibrary's PAW files with an added f projector. That projector was set by agreement with VASP, so a repeat in VASP isn't wholly independent.", "warnings": ["The 4f electrons of Gd are held in the core, as for a trivalent atom, by pslibrary's PAW files with an added f projector that was set by agreement with VASP.", "Nothing tests how far the two crystals would react in time, or whether this interface could be grown. Other faces, endings or oxygen contents can give very different values."], "caution": "Some of these results are doubtful; see the notes after them.", "substrate": {"formula": "GdTaO4", "space_group": "P2/c", "lattice_lengths_A": [5.141, 5.462, 5.326], "face": "(11-1)", "cells_in_the_ending": 1, "outer_planes_before_relaxing": "O₃, Gd₂TaO at 1.0 Å, TaO at 1.3 Å, O₃ at 2.0 Å", "on_the_relaxed_bare_face": "each element's outermost atom lies at a depth of 0.0 Å for O, 1.1 Å for Ta and 1.1 Å for Gd", "hse06_gap_eV": 5.6, "r2scan_rvv10_gap_without_spin_orbit_coupling_eV": 4.54, "spin_orbit_coupling_included": true, "bare_ionisation_energy_eV": 8.11, "bare_electron_affinity_eV": 2.51}, "film": {"formula": "CdS", "space_group": "P6_3mc", "lattice_lengths_A": [4.149, 4.149, 6.761], "face": "(11-20)", "cells_in_the_ending": 1, "outer_planes_before_relaxing": "Cd₂S₂, Cd₂S₂ at 2.1 Å", "on_the_relaxed_bare_face": "each element's outermost atom lies at a depth of 0.0 Å for S and 0.6 Å for Cd", "note": "The lattice lengths are the unstrained crystal's, and the bare levels the strained film's.", "hse06_gap_eV": 2.19, "r2scan_rvv10_gap_without_spin_orbit_coupling_eV": 1.59, "spin_orbit_coupling_included": true, "bare_ionisation_energy_eV": 6.62, "bare_electron_affinity_eV": 4.43}, "fit": "2 cells of CdS(11-20) on 2 of GdTaO₄(11-1), with [1-100] along [101], in 93.5 Å² and 216 atoms; the film is strained by −0.3% and −3.5% in the plane and +2.5% along its normal", "values": {"valence_offset_eV": 1.85, "conduction_offset_eV": -1.56, "work_of_separation_J_per_m2": 0.57, "shortest_distance_across_A": 2.3, "interface_dipole_eV": 0.36, "alignment": "straddling (type I), with the lower conduction edge in CdS and the higher valence edge in CdS"}, "standard_errors": {}, "definitions": {"valence_offset_eV": "The film's valence edge less the substrate's.", "conduction_offset_eV": "The film's conduction edge less the substrate's.", "work_of_separation_J_per_m2": "The energy to part the interface into two relaxed slabs, with the film still strained.", "shortest_distance_across_A": "The shortest distance between an atom of the substrate and one of the film.", "interface_dipole_eV": "How far joining raises the film's levels against the substrate's, from where a common vacuum level puts them."}, "search": ["the learned potential PET-MAD, with D3's dispersion, relaxed 32 placings, and has a work of separation of 0.59 J/m² for this one", "GdTaO₄ ends, before relaxing and in one cell of its face, in O₃, Gd₂TaO at 1.0 Å, TaO at 1.3 Å, O₃ at 2.0 Å", "CdS ends, before relaxing and in one cell of its face, in Cd₂S₂, Cd₂S₂ at 2.1 Å", "the potential has no spin, and was given Y in place of Gd"], "other_endings": [], "bonding": "shortest distance across 2.30 Å (Cd–O, the film's atom first); contacts within 1.17 times their covalent radii and 0.7 Å of both atoms' shortest: Cd–O 3.2 per nm² at 2.30 Å, S–Ta 1.1 per nm² at 2.69 Å, S–Gd 2.1 per nm² at 2.89–2.96 Å", "structure": {"cell_A": [[6.959, 0.0, 0.0], [-0.278, 13.431, 0.0], [0.0, 0.0, 50.4]], "symbols": "O O O O Ta Gd Gd Ta O O O O O O O O Ta Gd Gd Ta O O O O O O O O Ta Gd Gd Ta O O O O O O O O Ta Gd Gd Ta O O O O O O O O Ta Gd Gd Ta O O O O O O O O Ta Gd Gd Ta O O O O O O O O Ta Gd Gd Ta O O O O O O O O Ta Gd Gd Ta O O O O O O O O Ta Gd Gd Ta O O O O O O O O Ta Gd Gd Ta O O O O O O O O Ta Gd Gd Ta O O O O O O O O Ta Gd Gd Ta O O O O Cd Cd S S Cd Cd S S Cd Cd S S Cd Cd S S Cd Cd S S Cd Cd S S Cd Cd S S Cd Cd S S Cd Cd S S Cd Cd S S Cd Cd S S Cd Cd S S Cd Cd S S Cd Cd S S Cd Cd S S Cd Cd S S Cd Cd S S Cd Cd S S", "substrate_atoms": 144, "positions_from_the_learned_potential_A": [[2.69, 3.65, 6.71], [6.58, 4.02, 7.14], [5.07, 6.42, 7.02], [4.56, 0.16, 7.45], [1.39, 2.98, 7.85], [3.04, 6.04, 7.85], [4.83, 2.5, 7.93], [6.46, 5.74, 7.97], [-0.02, 1.6, 7.83], [2.73, 2.03, 8.79], [1.34, 4.57, 8.9], [4.66, 4.6, 8.93], [6.35, 6.18, 9.92], [2.99, 6.36, 10.1], [5.13, 2.01, 10.13], [0.88, 2.49, 10.78], [4.65, 5.11, 10.83], [3.0, 1.57, 10.96], [1.17, 4.82, 11.11], [6.49, 1.28, 11.19], [3.29, 3.91, 11.26], [6.02, 4.37, 11.86], [1.22, 0.07, 11.91], [4.77, 0.2, 12.09], [6.37, 1.76, 13.11], [2.96, 1.88, 13.29], [1.49, 4.31, 13.34], [4.22, 4.76, 13.98], [4.66, 0.69, 14.01], [6.33, 3.86, 14.14], [1.18, 0.37, 14.24], [2.85, 3.54, 14.37], [6.64, 6.19, 14.4], [2.41, 6.64, 15.04], [4.56, 2.35, 15.09], [1.15, 2.47, 15.27], [2.75, 4.03, 16.29], [6.3, 4.16, 16.47], [4.83, 6.58, 16.52], [4.22, 0.32, 17.16], [1.04, 2.96, 17.19], [2.71, 6.14, 17.32], [4.52, 2.64, 17.42], [6.19, 5.82, 17.55], [6.64, 1.74, 17.58], [2.41, 2.2, 18.21], [0.94, 4.62, 18.27], [4.49, 4.75, 18.45], [6.09, 6.3, 19.47], [2.65, 6.41, 19.63], [4.83, 2.17, 19.69], [0.63, 2.6, 20.26], [4.37, 5.24, 20.37], [2.72, 1.69, 20.46], [0.88, 4.93, 20.57], [6.23, 1.41, 20.69], [3.02, 4.03, 20.9], [5.73, 4.47, 21.37], [0.94, 0.14, 21.39], [4.5, 0.37, 21.59], [6.27, 1.84, 22.6], [2.49, 1.9, 22.75], [1.07, 4.4, 22.75], [4.02, 5.02, 23.52], [4.41, 0.78, 23.49], [6.01, 4.06, 23.63], [0.93, 0.35, 23.6], [2.64, 3.71, 23.56], [6.25, 6.44, 24.24], [5.82, 0.15, 24.54], [4.36, 2.57, 24.17], [1.96, 3.5, 25.21], [6.03, 10.37, 6.71], [2.96, 10.73, 7.14], [1.45, 13.14, 7.02], [0.94, 6.88, 7.45], [4.73, 9.7, 7.85], [6.38, 12.75, 7.85], [1.21, 9.21, 7.93], [2.84, 12.46, 7.97], [3.32, 8.31, 7.83], [6.07, 8.75, 8.79], [4.68, 11.29, 8.9], [1.04, 11.31, 8.93], [2.73, 12.89, 9.92], [6.33, 13.08, 10.1], [1.51, 8.73, 10.13], [4.22, 9.21, 10.78], [1.03, 11.83, 10.83], [6.34, 8.28, 10.96], [4.51, 11.54, 11.11], [2.87, 8.0, 11.19], [6.63, 10.63, 11.26], [2.41, 11.08, 11.86], [4.56, 6.79, 11.91], [1.15, 6.92, 12.09], [2.75, 8.47, 13.11], [6.3, 8.6, 13.29], [4.83, 11.02, 13.34], [0.6, 11.48, 13.98], [1.04, 7.4, 14.01], [2.71, 10.58, 14.14], [4.52, 7.08, 14.24], [6.19, 10.26, 14.37], [3.02, 12.9, 14.4], [5.75, 13.36, 15.04], [0.94, 9.06, 15.09], [4.49, 9.19, 15.27], [6.09, 10.75, 16.29], [2.68, 10.87, 16.47], [1.21, 13.3, 16.52], [0.6, 7.03, 17.16], [4.38, 9.68, 17.19], [6.05, 12.85, 17.32], [0.9, 9.36, 17.42], [2.57, 12.53, 17.55], [3.02, 8.46, 17.58], [5.75, 8.91, 18.21], [4.28, 11.34, 18.27], [0.87, 11.46, 18.45], [2.47, 13.02, 19.47], [6.01, 13.15, 19.62], [1.19, 8.86, 19.67], [3.93, 9.31, 20.27], [0.76, 11.91, 20.34], [6.04, 8.41, 20.46], [4.27, 11.65, 20.57], [2.57, 8.11, 20.67], [6.35, 10.71, 20.71], [2.15, 11.17, 21.35], [4.28, 6.9, 21.41], [0.78, 7.05, 21.59], [2.5, 8.6, 22.55], [5.88, 8.73, 22.76], [4.64, 11.23, 22.78], [0.31, 11.6, 23.56], [0.71, 7.52, 23.51], [2.44, 10.68, 23.54], [4.11, 7.28, 23.77], [5.85, 10.3, 23.88], [2.75, 12.95, 23.83], [2.06, 6.64, 24.32], [0.72, 9.21, 24.42], [4.16, 9.56, 24.67], [5.37, 12.84, 43.07], [4.07, 2.75, 43.06], [6.17, 3.85, 43.68], [3.52, 0.46, 43.69], [2.25, 13.18, 41.5], [0.21, 3.12, 41.5], [2.61, 3.92, 41.39], [0.14, 0.57, 41.39], [5.75, 13.16, 39.26], [3.68, 3.09, 39.25], [6.06, 3.92, 39.33], [3.64, 0.55, 39.33], [2.3, 13.19, 37.18], [0.16, 3.12, 37.18], [2.55, 3.94, 37.18], [0.2, 0.58, 37.18], [5.78, 13.19, 35.05], [3.64, 3.12, 35.05], [6.03, 3.94, 35.05], [3.68, 0.58, 35.05], [2.3, 13.19, 32.92], [0.16, 3.12, 32.92], [2.55, 3.94, 32.92], [0.2, 0.58, 32.92], [5.72, 13.14, 30.86], [3.69, 3.1, 30.84], [6.05, 3.97, 30.79], [3.63, 0.57, 30.81], [2.12, 13.22, 28.76], [0.15, 3.08, 28.65], [2.49, 3.94, 28.81], [6.94, 0.56, 28.7], [5.2, 13.22, 26.8], [3.59, 3.06, 26.74], [6.01, 3.73, 26.49], [3.17, 0.6, 26.57], [5.51, 6.12, 43.07], [3.93, 9.47, 43.06], [6.03, 10.57, 43.68], [3.38, 7.17, 43.69], [2.39, 6.47, 41.5], [0.07, 9.84, 41.5], [2.47, 10.63, 41.39], [0.0, 7.28, 41.39], [5.89, 6.45, 39.26], [3.54, 9.8, 39.25], [5.92, 10.63, 39.33], [3.5, 7.27, 39.33], [2.44, 6.47, 37.18], [0.02, 9.83, 37.18], [2.41, 10.65, 37.18], [0.06, 7.3, 37.18], [5.92, 6.47, 35.05], [3.5, 9.83, 35.05], [5.89, 10.65, 35.05], [3.54, 7.3, 35.05], [2.44, 6.47, 32.92], [0.02, 9.83, 32.92], [2.41, 10.65, 32.92], [0.06, 7.3, 32.92], [6.0, 6.5, 30.74], [3.57, 9.84, 30.83], [5.98, 10.62, 30.72], [3.62, 7.32, 30.86], [2.6, 6.44, 28.72], [0.2, 9.86, 28.56], [2.56, 10.69, 28.67], [0.23, 7.33, 28.65], [6.11, 6.19, 26.72], [4.03, 9.6, 26.97], [6.14, 10.91, 26.46], [3.84, 7.16, 26.7]], "relaxed_positions_A": [[2.69, 3.65, 6.71], [6.58, 4.02, 7.14], [5.07, 6.42, 7.02], [4.56, 0.16, 7.45], [1.39, 2.98, 7.85], [3.04, 6.04, 7.85], [4.83, 2.5, 7.93], [6.46, 5.74, 7.97], [-0.02, 1.6, 7.83], [2.73, 2.03, 8.79], [1.34, 4.57, 8.9], [4.66, 4.6, 8.93], [6.35, 6.18, 9.92], [2.99, 6.36, 10.1], [5.13, 2.01, 10.13], [0.88, 2.49, 10.78], [4.65, 5.11, 10.83], [3.0, 1.57, 10.96], [1.17, 4.82, 11.11], [6.49, 1.28, 11.19], [3.29, 3.91, 11.26], [6.02, 4.37, 11.86], [1.22, 0.07, 11.91], [4.77, 0.2, 12.09], [6.37, 1.76, 13.11], [2.96, 1.88, 13.29], [1.49, 4.31, 13.34], [4.22, 4.76, 13.98], [4.66, 0.69, 14.01], [6.33, 3.86, 14.14], [1.18, 0.37, 14.24], [2.85, 3.54, 14.37], [6.64, 6.19, 14.4], [2.41, 6.64, 15.04], [4.56, 2.35, 15.09], [1.15, 2.47, 15.27], [2.75, 4.03, 16.29], [6.3, 4.16, 16.47], [4.83, 6.58, 16.52], [4.22, 0.32, 17.16], [1.04, 2.96, 17.19], [2.71, 6.14, 17.32], [4.52, 2.64, 17.42], [6.19, 5.82, 17.55], [6.64, 1.74, 17.58], [2.41, 2.2, 18.21], [0.94, 4.62, 18.27], [4.49, 4.75, 18.45], [6.09, 6.3, 19.47], [2.66, 6.41, 19.66], [4.85, 2.17, 19.72], [0.62, 2.6, 20.29], [4.38, 5.25, 20.38], [2.73, 1.69, 20.49], [0.88, 4.94, 20.58], [6.23, 1.4, 20.73], [3.04, 4.04, 20.91], [5.72, 4.48, 21.41], [0.95, 0.15, 21.44], [4.52, 0.37, 21.62], [6.26, 1.86, 22.65], [2.52, 1.92, 22.78], [1.09, 4.4, 22.77], [4.01, 5.02, 23.58], [4.42, 0.81, 23.53], [6.04, 4.08, 23.72], [0.93, 0.4, 23.7], [2.64, 3.71, 23.62], [6.26, 6.45, 24.3], [5.79, 0.17, 24.62], [4.35, 2.58, 24.26], [1.89, 3.46, 25.23], [6.03, 10.37, 6.71], [2.96, 10.73, 7.14], [1.45, 13.14, 7.02], [0.94, 6.88, 7.45], [4.73, 9.7, 7.85], [6.38, 12.75, 7.85], [1.21, 9.21, 7.93], [2.84, 12.46, 7.97], [3.32, 8.31, 7.83], [6.07, 8.75, 8.79], [4.68, 11.29, 8.9], [1.04, 11.31, 8.93], [2.73, 12.89, 9.92], [6.33, 13.08, 10.1], [1.51, 8.73, 10.13], [4.22, 9.21, 10.78], [1.03, 11.83, 10.83], [6.34, 8.28, 10.96], [4.51, 11.54, 11.11], [2.87, 8.0, 11.19], [6.63, 10.63, 11.26], [2.41, 11.08, 11.86], [4.56, 6.79, 11.91], [1.15, 6.92, 12.09], [2.75, 8.47, 13.11], [6.3, 8.6, 13.29], [4.83, 11.02, 13.34], [0.6, 11.48, 13.98], [1.04, 7.4, 14.01], [2.71, 10.58, 14.14], [4.52, 7.08, 14.24], [6.19, 10.26, 14.37], [3.02, 12.9, 14.4], [5.75, 13.36, 15.04], [0.94, 9.06, 15.09], [4.49, 9.19, 15.27], [6.09, 10.75, 16.29], [2.68, 10.87, 16.47], [1.21, 13.3, 16.52], [0.6, 7.03, 17.16], [4.38, 9.68, 17.19], [6.05, 12.85, 17.32], [0.9, 9.36, 17.42], [2.57, 12.53, 17.55], [3.02, 8.46, 17.58], [5.75, 8.91, 18.21], [4.28, 11.34, 18.27], [0.87, 11.46, 18.45], [2.47, 13.02, 19.47], [6.03, 13.16, 19.65], [1.21, 8.86, 19.69], [3.92, 9.31, 20.3], [0.77, 11.94, 20.35], [6.04, 8.41, 20.5], [4.27, 11.66, 20.59], [2.57, 8.1, 20.71], [6.37, 10.73, 20.73], [2.14, 11.18, 21.39], [4.28, 6.9, 21.44], [0.79, 7.05, 21.63], [2.49, 8.6, 22.6], [5.89, 8.73, 22.81], [4.65, 11.22, 22.83], [0.3, 11.62, 23.63], [0.72, 7.53, 23.56], [2.45, 10.7, 23.61], [4.11, 7.3, 23.82], [5.87, 10.3, 23.94], [2.77, 12.98, 23.86], [2.04, 6.64, 24.38], [0.71, 9.21, 24.49], [4.18, 9.57, 24.75], [5.36, 12.84, 43.15], [4.06, 2.75, 43.14], [6.16, 3.85, 43.76], [3.52, 0.45, 43.77], [2.25, 13.18, 41.58], [0.2, 3.12, 41.58], [2.6, 3.91, 41.46], [0.13, 0.56, 41.47], [5.74, 13.16, 39.33], [3.67, 3.08, 39.33], [6.06, 3.91, 39.41], [3.63, 0.55, 39.41], [2.29, 13.19, 37.26], [0.15, 3.11, 37.26], [2.54, 3.93, 37.25], [0.19, 0.58, 37.26], [5.77, 13.19, 35.13], [3.63, 3.11, 35.13], [6.02, 3.93, 35.13], [3.67, 0.58, 35.13], [2.29, 13.19, 33.0], [0.15, 3.11, 33.0], [2.54, 3.93, 33.0], [0.19, 0.58, 33.0], [5.7, 13.14, 30.94], [3.67, 3.1, 30.91], [6.02, 3.97, 30.88], [3.61, 0.57, 30.89], [2.07, 13.21, 28.85], [0.11, 3.08, 28.75], [2.46, 3.95, 28.89], [6.9, 0.56, 28.77], [5.15, 13.22, 26.86], [3.52, 3.04, 26.8], [5.95, 3.71, 26.59], [3.09, 0.58, 26.64], [5.5, 6.12, 43.15], [3.92, 9.46, 43.14], [6.02, 10.56, 43.76], [3.38, 7.17, 43.77], [2.39, 6.46, 41.58], [0.06, 9.84, 41.58], [2.46, 10.63, 41.46], [-0.01, 7.28, 41.47], [5.88, 6.44, 39.33], [3.53, 9.8, 39.33], [5.92, 10.63, 39.41], [3.49, 7.26, 39.41], [2.43, 6.47, 37.26], [0.01, 9.83, 37.26], [2.4, 10.65, 37.25], [0.05, 7.29, 37.26], [5.91, 6.47, 35.13], [3.49, 9.83, 35.13], [5.88, 10.65, 35.13], [3.53, 7.29, 35.13], [2.43, 6.47, 33.0], [0.01, 9.83, 33.0], [2.4, 10.65, 33.0], [0.05, 7.29, 33.0], [6.0, 6.51, 30.82], [3.57, 9.84, 30.91], [5.98, 10.62, 30.8], [3.61, 7.32, 30.93], [2.6, 6.45, 28.8], [0.2, 9.86, 28.64], [2.57, 10.69, 28.74], [0.24, 7.33, 28.72], [6.12, 6.17, 26.79], [4.06, 9.6, 27.05], [6.16, 10.93, 26.54], [3.84, 7.16, 26.76]], "largest_force_eV_per_A": 0.033}, "notes_on_the_results": {"warnings": ["The joined cell has rearranged, moving an atom of O in GdTaO₄ by 1.4 Å, and another search could end elsewhere.", "The crystals have begun to react or mix, and the values include that. These atoms have lost at least half of their shortest bonds to their own crystal, and are bonded to the other: 1 O of GdTaO₄ (from Gd to Cd)."]}, "run_times": ["structure search with the learned potential PET-MAD and D3 (216 atoms): 433 s on 16 vCPUs (AMD EPYC).", "r²SCAN+rVV10 potentials and edges of a bulk crystal in our DFT code (12 atoms): 5 s on 16 vCPUs (AMD EPYC).", "HSE06 band edges of a bulk crystal in our DFT code (12 atoms): 31 s on 16 vCPUs (AMD EPYC).", "r²SCAN+rVV10 potentials and edges of a bulk crystal in our DFT code (4 atoms): 5 s on 16 vCPUs (Intel Xeon).", "HSE06 band edges of a bulk crystal in our DFT code (4 atoms): 23 s on 16 vCPUs (Intel Xeon).", "r²SCAN+rVV10 relaxation of a slab in our DFT code, 2 runs (144 to 216 atoms): 669 to 8,307 s each on 16 vCPUs (Intel Xeon).", "r²SCAN+rVV10 single point of a slab in our DFT code, 2 runs (144 to 216 atoms): 493 to 2,965 s each on 16 vCPUs (Intel Xeon).", "r²SCAN+rVV10 relaxation of a slab in our DFT code (72 atoms): 76 s on 16 vCPUs (Intel Xeon).", "r²SCAN+rVV10 single point of a slab in our DFT code (72 atoms): 64 s on 16 vCPUs (Intel Xeon)."]}